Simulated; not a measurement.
{"formula": "PdSb2O6", "space_group": "P4_2/mnm", "property": "altermagnetism and spin splitting", "method": {"name": "r²SCAN", "program": "dft", "known_error": "Its classing of a given order agreed with a second analysis for all 137 antiferromagnets in our tests, so it is as sure as the calculated order and structure."}, "notes": ["These values belong to the calculated collinear order, which may well not be the real one, and another order would have others.", "In the calculated order, spins are opposed in half of the Pd–Pd pairs at 4.76 Å and in half at 5.81 Å. The real crystal's pattern can be another.", "The values leave out spin–orbit coupling.", "The remaining notes are on the crystal's structure and ground state.", "r²SCAN can choose the wrong magnetic order, or give one to a crystal that really has none."], "caution": "The crystal's structure or ground state is in some doubt; see the notes after the results.", "structure": {"cell": {"a": 4.765, "c": 9.474}, "sites": [["Pd", "2a", 0, 0, 0], ["Sb", "4e", 0, 0, 0.3321], ["O", "4f", 0.3182, 0.3182, 0], ["O", "8j", 0.2962, 0.2962, 0.3199]], "relaxed_in": "r²SCAN", "starting_structure": "a guess, made by putting other elements into another crystal's structure, and relaxing or resizing it with learned potentials"}, "values": {"is_altermagnet": false, "largest_spin_moment_within_a_sphere_μB": 1.27, "best_other_order_less_best_altermagnet_meV_per_magnetic_atom": -45}, "ground_state": {"method": "r²SCAN", "program": "dft", "energy_above_hull_meV_per_atom": 0, "magnetic_order": "antiferromagnetic"}, "notes_on_the_results": {"notes": ["It isn't an altermagnet, since a translation takes one spin's atoms to the other's, which makes the two spins' bands the same at every k-point. Of the orders that were searched, the best altermagnet lies 45 meV per Pd higher. That compares the best order of each sort on the structure and k-points of the search's rougher runs, and so leaves out what each gains by relaxing.", "The remaining notes are on the crystal's structure and ground state.", "The ground state's band edges weren't searched for again with spin–orbit coupling, so its gap with that may be too wide.", "Without a U, the gap in r²SCAN of a compound with moments on an open d shell can be several times too narrow."]}}